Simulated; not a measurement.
{"formula": "MoRu6Al5", "space_group": "Cmmm", "property": "Bader charges", "method": {"name": "r²SCAN, with Bader's analysis of the density", "program": "our DFT code", "known_error": "In our tests on over 100 crystals, our DFT code's and VASP's mean charges of an element differed by 0.01 e in the median, and by about 0.3 e at most, in perchlorates, where our DFT code's match a calculation with all the electrons."}, "notes": ["Sites are numbered by element in the order of the structure's list, and are given only where an element's atoms differ by 0.05 e or more.", "A Bader charge is not an oxidation state: in a salt it's usually smaller, and in an alloy it also counts how the atoms share the space.", "Our own script averages the atoms' charges, and gives any maximum of the density on a bond between two like atoms of a non-metal or metalloid to those atoms.", "Electrons between the atoms, as in an electride, count as an atom's unless the density has a maximum there."], "values": {"mean_charges_e": {"Mo": 0.9, "Ru": -1.85, "Al": 2.04}, "charges_of_unlike_sites_e": {"Ru1": -1.73, "Ru2": -1.91}, "mean_basin_volumes_Å3": {"Mo": 12.6, "Ru": 20.7, "Al": 5.1}}, "structure": {"cell": {"a": 4.249, "b": 12.706, "c": 6.012}, "sites": [["Mo", "2a", 0, 0, 0], ["Ru", "4l", 0, 0.5, 0.2518], ["Ru", "8n", 0, 0.1665, 0.2513], ["Al", "2d", 0, 0, 0.5], ["Al", "4i", 0, 0.3322, 0], ["Al", "4j", 0, 0.3341, 0.5]], "relaxed_in": "r²SCAN", "starting_structure": "a guess, made by putting other elements into a known structure and scaling its cell"}, "ground_state": {"method": "r²SCAN", "program": "our DFT code", "energy_above_hull_meV_per_atom": 0, "magnetic_order": "none"}, "run_times": {"this_property": ["Our DFT code, r²SCAN single point with Bader charges (12 atoms, 540 k-points): 44 s on 4 vCPUs (Intel Xeon)."]}}